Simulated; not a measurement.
{"material": "P4/nmm CuMnAs(100) on Pmn2₁ AgCu₂PS₄(010)", "family": "metals on semiconductors and insulators", "design": {"substrate": "AgCu2PS4", "film": "CuMnAs", "fit": 1}, "method": "One abrupt interface between two stoichiometric slabs in vacuum, at 0 K, with the film strained to the substrate. Indices are on the axes of each space group's standard setting. Each crystal was relaxed beforehand in r²SCAN+rVV10 in VASP. The learned potential PET-MAD ranked its faces and endings, and with D3 chose the arrangement, and but for magnetic metals and some other magnets set the film's thinning and inner displacements and each slab's far face, which DFT holds as they are. r²SCAN+rVV10 in our DFT code (PAW, 480 eV, dipole correction) relaxed up to 6 Å on each side of the interface, and the same atoms of each slab alone, for up to three pairs of endings. The values are those of the pair with the highest work of separation less the cost of its two cuts, which is the potential's less what the bare slabs gain in DFT. Band edges are those of the unstrained bulk crystals in HSE06, plus any spin–orbit shift from r²SCAN in VASP, lined up by the atoms' potentials in each slab's middle, and followed to the interface along any field there.", "check_against_measurements": {"summary": "The barriers were compared with published measurements on 249 pairs, whatever face was measured and with a pair's two barriers related by its measured gap, and were 0.45 eV off for electrons and 0.53 for holes (root mean square), with the largest misses on wide gaps. Their differences between two substrates under one metal beat predicting none, though for electrons only narrowly without the gaps of over 5 eV, but those between two metals on one substrate didn't: they were 0.44 eV off against 0.38, though 70% of those measured at 0.2 eV or more had the right sign. The works were compared with those of 62 pairs, mostly from liquid drops on ceramics or glass and then raised by 28% (the median by which the solid metals' calculated surface energies exceed their liquids' measured surface tensions), and were 0.76 J/m² too high on average, most of all on nitrides, SiC and diamond, and their differences were worse than predicting none (1.04 against 0.54 J/m²). The dipole is unchecked. Where two metals' barriers were calculated to differ by 0.65 eV or more, the measured difference was typically a third of that, so a ranking of metals is the calculation's, and may not hold in real contacts. The 25 electron barriers that were calculated at 0.6 eV or less, with 1.5 eV or more for holes, were 0.5 eV too low on average. About a fifth of the library was added after this comparison: most of its magnets, ordered alloys and semimetals, every crystal of over 24 atoms, and those with Pr, Nd or a noble gas. Eleven electron barriers with those metals, seven of them Cr's, were then 0.77 eV off, or 0.43 without Cr on BN, which was 2.2 eV too low. Three more were stopped unfinished.", "properties": {"electron barrier": {"bar": "missed, with an error in a change of substrate of 0.63 eV, against a bar of 0.40 and 1.31 for predicting no change", "least_change_taken_as_resolved": "0.65 eV"}, "hole barrier": {"bar": "missed, with an error in a change of substrate of 0.80 eV, against a bar of 0.40 and 1.71 for predicting no change", "least_change_taken_as_resolved": "0.8 eV"}}, "failed": {"a barrier's change between two metals on one substrate": "an error of 0.44 eV, against a bar of 0.40 and 0.38 for predicting no change", "work of separation": "an error in a change of 1.04 J/m², against a bar of 0.45 and 0.54 for predicting no change"}}, "known_limit": "Against measurements of liquid metals on crystals with a gap, this method's works of separation did worse than predicting no change. They are those of ideal, clean faces, and can be many times the measured ones, above all on diamond, SiC and nitrides.", "warnings": ["r²SCAN often makes a magnetic metal's moments too large, as it may CuMnAs's.", "Nothing tests how far the two crystals would react in time, or whether this interface could be grown. Other faces, endings or oxygen contents can give very different values."], "caution": "Some of these results are doubtful; see the notes after them.", "substrate": {"formula": "AgCu2PS4", "space_group": "Pmn2_1", "lattice_lengths_A": [7.581, 6.244, 6.148], "face": "(010)", "cells_in_the_ending": 1, "outer_planes_before_relaxing": "Cu₂S₂, PS at 0.8 Å, AgS at 1.2 Å, AgS at 3.0 Å", "on_the_relaxed_bare_face": "each element's outermost atom lies at a depth of 0.0 Å for S, 0.8 Å for Cu, 0.9 Å for P and 1.2 Å for Ag", "hse06_gap_eV": 2.49, "r2scan_rvv10_gap_without_spin_orbit_coupling_eV": 1.58, "spin_orbit_coupling_included": true, "bare_ionisation_energy_eV": 5.96, "bare_electron_affinity_eV": 3.46}, "film": {"formula": "CuMnAs", "space_group": "P4/nmm", "lattice_lengths_A": [3.777, 3.777, 6.269], "face": "(100)", "cells_in_the_ending": 1, "outer_planes_before_relaxing": "CuMnAs, CuMnAs at 1.9 Å", "on_the_relaxed_bare_face": "each element's outermost atom lies at a depth of 0.0 Å for As, 0.3 Å for Cu and 0.4 Å for Mn", "space_group_note": "The group is that without the spins. The cell was relaxed in a magnetic order of lower symmetry.", "note": "The lattice lengths are the unstrained crystal's, and the bare levels the strained film's.", "bare_work_function_eV": 4.32}, "fit": "2 cells of CuMnAs(100) on 1 of AgCu₂PS₄(010), with [001] along [001], in 46.6 Å² and 90 atoms; the film is strained by +0.4% and −1.9% in the plane and +0.9% along its normal", "values": {"electron_barrier_eV": 1.55, "hole_barrier_eV": 0.94, "work_of_separation_J_per_m2": 1.27, "shortest_distance_across_A": 2.3, "interface_dipole_eV": -0.7}, "standard_errors": {}, "definitions": {"electron_barrier_eV": "The substrate's conduction edge less the Fermi level.", "hole_barrier_eV": "The Fermi level less the substrate's valence edge.", "work_of_separation_J_per_m2": "The energy to part the interface into two relaxed slabs, with the film still strained.", "shortest_distance_across_A": "The shortest distance between an atom of the substrate and one of the film.", "interface_dipole_eV": "How far joining raises the film's levels against the substrate's, from where a common vacuum level puts them."}, "search": ["the learned potential PET-MAD, with D3's dispersion, relaxed 32 placings, and has a work of separation of 2.14 J/m² for this one", "AgCu₂PS₄ ends, before relaxing and in one cell of its face, in Cu₂S₂, PS at 0.8 Å, AgS at 1.2 Å, AgS at 3.0 Å", "CuMnAs ends, before relaxing and in one cell of its face, in CuMnAs, CuMnAs at 1.9 Å", "the potential has no spin, and was given Ti in place of Mn", "in the search, magnetic CuMnAs kept its bulk's structure throughout"], "other_endings": [], "bonding": "shortest distance across 2.30 Å (Cu–S, the film's atom first); contacts within 1.17 times their covalent radii and 0.7 Å of both atoms' shortest: Cu–S 4.3 per nm² at 2.30–2.33 Å, Mn–S 8.6 per nm² at 2.40–2.74 Å, As–Cu 4.3 per nm² at 2.48–2.55 Å, Mn–Cu 4.3 per nm² at 2.83–2.87 Å", "magnetism": ["bulk CuMnAs is antiferromagnetic, with 4.0 µB on Mn, which came lowest from 8 collinear starts in VASP's r²SCAN before it was relaxed, by 18 meV for each magnetic atom; longer and non-collinear orders weren't tried, and the real crystal's may differ", "in our DFT code's spheres, which differ from VASP's, its magnetic atoms nearest the interface have 3.9 to 4.0 µB on Mn, against 4.1 µB on Mn at the bare face; inside the slab they have 3.9 µB on Mn", "CuMnAs's cells are counted as magnetic ones, and its slab's moments needn't cancel", "with spins started as in the bulk, the joined cell has −10.6 µB, and its parts −9.7"], "moments_of_the_structures_atoms_bohr_magnetons": [-0.0, -0.0, -0.0, -0.0, -0.0, 0.0, -0.0, -0.0, -0.0, -0.0, -0.0, -0.0, -0.0, -0.0, 0.0, -0.0, -0.0, -0.0, -0.0, -0.0, -0.0, 0.0, -0.0, -0.0, -0.0, -0.0, -0.0, 0.0, -0.0, -0.0, -0.0, -0.0, 0.0, -0.0, -0.01, -0.0, -0.0, 0.0, -0.0, -0.01, -0.0, -0.01, -0.02, -0.02, -0.06, -0.03, -0.05, -0.03, -4.08, -0.02, -0.04, 3.84, -0.01, -0.01, -3.89, -0.01, -0.01, 3.87, -0.01, -0.01, -3.91, -0.0, -0.01, 3.85, -0.02, -0.0, -4.03, -0.05, -0.07, -4.08, -0.02, -0.04, 3.84, -0.01, -0.01, -3.89, -0.01, -0.0, 3.87, -0.01, -0.02, -3.89, -0.01, -0.0, 3.83, -0.01, 0.0, -3.93, -0.03, -0.03], "structure": {"cell_A": [[6.148, 0.0, 0.0], [0.0, 7.581, 0.0], [0.0, 0.0, 44.8]], "symbols": "S S Cu Cu S P Ag S S Ag P S Cu Cu S S S S Cu Cu S P Ag S S Ag P S Cu Cu S S S S Cu Cu S P Ag S S Ag P S Cu Cu S S Mn Cu As Mn Cu As Mn Cu As Mn Cu As Mn Cu As Mn Cu As Mn Cu As Mn Cu As Mn Cu As Mn Cu As Mn Cu As Mn Cu As Mn Cu As Mn Cu As", "substrate_atoms": 48, "positions_from_the_learned_potential_A": [[5.33, 2.13, 7.23], [5.33, 5.48, 7.24], [3.26, 1.99, 8.03], [3.26, 5.6, 8.03], [2.01, 3.8, 7.74], [6.1, 3.8, 8.14], [6.08, 0.01, 8.47], [2.46, 0.01, 8.65], [5.62, 3.79, 10.2], [3.07, 3.79, 10.2], [3.05, 0.0, 10.65], [5.11, 7.58, 10.84], [0.01, 1.93, 11.37], [0.01, 5.64, 11.37], [2.28, 1.7, 11.54], [2.28, 5.89, 11.54], [5.36, 2.12, 13.53], [5.36, 5.47, 13.53], [3.1, 1.88, 13.68], [3.1, 5.71, 13.68], [2.03, 3.79, 14.27], [6.12, 3.79, 14.48], [0.01, 0.0, 14.73], [2.51, 0.0, 14.83], [5.58, 3.79, 16.48], [3.09, 3.79, 16.58], [3.05, 0.0, 16.83], [5.11, 0.0, 17.04], [0.03, 1.92, 17.63], [0.03, 5.67, 17.63], [2.29, 1.68, 17.77], [2.29, 5.91, 17.77], [5.27, 2.23, 19.71], [5.35, 5.5, 19.74], [3.05, 1.76, 20.06], [3.11, 5.46, 19.86], [1.96, 3.71, 20.74], [6.03, 3.85, 20.75], [0.15, 0.12, 20.59], [2.51, 7.31, 21.03], [5.26, 3.97, 22.72], [2.82, 4.99, 22.9], [3.32, 1.04, 22.41], [5.19, 0.26, 22.9], [5.96, 2.12, 23.92], [5.74, 5.85, 23.92], [1.76, 3.1, 24.62], [1.73, 6.81, 24.57], [1.32, 1.21, 37.57], [3.41, 3.11, 37.57], [5.03, 1.21, 37.57], [5.5, 3.11, 35.67], [3.41, 1.21, 35.67], [1.78, 3.11, 35.67], [1.32, 1.21, 33.76], [3.41, 3.11, 33.76], [5.03, 1.21, 33.76], [5.5, 3.11, 31.86], [3.41, 1.21, 31.86], [1.78, 3.11, 31.86], [1.32, 1.21, 29.95], [3.41, 3.11, 29.95], [5.03, 1.21, 29.95], [5.5, 3.11, 28.05], [3.41, 1.21, 28.05], [1.78, 3.11, 28.05], [1.32, 1.21, 26.14], [3.41, 3.11, 26.14], [5.03, 1.21, 26.14], [1.32, 5.0, 37.57], [3.41, 6.9, 37.57], [5.03, 5.0, 37.57], [5.5, 6.9, 35.67], [3.41, 5.0, 35.67], [1.78, 6.9, 35.67], [1.32, 5.0, 33.76], [3.41, 6.9, 33.76], [5.03, 5.0, 33.76], [5.5, 6.9, 31.86], [3.41, 5.0, 31.86], [1.78, 6.9, 31.86], [1.32, 5.0, 29.95], [3.41, 6.9, 29.95], [5.03, 5.0, 29.95], [5.5, 6.9, 28.05], [3.41, 5.0, 28.05], [1.78, 6.9, 28.05], [1.32, 5.0, 26.14], [3.41, 6.9, 26.14], [5.03, 5.0, 26.14]], "relaxed_positions_A": [[5.33, 2.13, 7.23], [5.33, 5.48, 7.24], [3.26, 1.99, 8.03], [3.26, 5.6, 8.03], [2.01, 3.8, 7.74], [6.1, 3.8, 8.14], [6.08, 0.01, 8.47], [2.46, 0.01, 8.65], [5.62, 3.79, 10.2], [3.07, 3.79, 10.2], [3.05, 0.0, 10.65], [5.11, 7.58, 10.84], [0.01, 1.93, 11.37], [0.01, 5.64, 11.37], [2.28, 1.7, 11.54], [2.28, 5.89, 11.54], [5.36, 2.12, 13.53], [5.36, 5.47, 13.53], [3.1, 1.88, 13.68], [3.1, 5.71, 13.68], [2.03, 3.79, 14.27], [6.12, 3.79, 14.48], [0.01, 0.0, 14.73], [2.51, 0.0, 14.83], [5.58, 3.79, 16.48], [3.09, 3.79, 16.58], [3.05, 0.0, 16.83], [5.11, 0.0, 17.04], [0.03, 1.92, 17.63], [0.03, 5.67, 17.63], [2.29, 1.68, 17.77], [2.29, 5.91, 17.77], [5.29, 2.19, 19.77], [5.36, 5.51, 19.74], [3.03, 1.87, 19.92], [3.1, 5.55, 19.91], [1.98, 3.75, 20.71], [6.04, 3.85, 20.76], [0.09, 0.07, 20.81], [2.55, 7.5, 20.98], [5.32, 4.02, 22.73], [2.83, 4.7, 22.93], [3.08, 0.72, 22.83], [5.13, 0.23, 23.06], [5.9, 2.16, 24.01], [5.98, 5.89, 23.98], [1.77, 3.11, 24.67], [2.01, 6.85, 24.37], [1.32, 1.21, 37.55], [3.41, 3.11, 37.55], [5.03, 1.21, 37.55], [5.5, 3.11, 35.65], [3.41, 1.21, 35.65], [1.78, 3.11, 35.65], [1.32, 1.21, 33.74], [3.41, 3.11, 33.74], [5.03, 1.21, 33.74], [5.5, 3.11, 31.84], [3.41, 1.21, 31.84], [1.78, 3.11, 31.84], [1.34, 1.21, 29.94], [3.45, 3.11, 29.97], [5.02, 1.2, 29.94], [5.48, 3.11, 27.98], [3.39, 1.21, 28.06], [1.81, 3.1, 28.14], [1.4, 1.17, 26.09], [3.52, 3.09, 26.16], [5.02, 1.22, 26.21], [1.32, 5.0, 37.55], [3.41, 6.9, 37.55], [5.03, 5.0, 37.55], [5.5, 6.9, 35.65], [3.41, 5.0, 35.65], [1.78, 6.9, 35.65], [1.32, 5.0, 33.74], [3.41, 6.9, 33.74], [5.03, 5.0, 33.74], [5.5, 6.9, 31.84], [3.41, 5.0, 31.84], [1.78, 6.9, 31.84], [1.34, 5.0, 29.93], [3.43, 6.89, 29.94], [5.03, 5.01, 29.93], [5.49, 6.89, 27.94], [3.42, 5.01, 28.03], [1.79, 6.88, 28.06], [1.36, 4.91, 26.21], [3.47, 6.89, 26.18], [5.03, 5.02, 26.1]], "largest_force_eV_per_A": 0.043}, "notes_on_the_results": {"warnings": ["The joined cell has rearranged, moving an atom of S in AgCu₂PS₄ by 1.7 Å, and another search could end elsewhere.", "The crystals have begun to react or mix, and the values include that. These atoms have lost at least half of their shortest bonds to their own crystal, and are bonded to the other: 1 S of AgCu₂PS₄ (from P to Cu)."]}, "run_times": ["structure search with the learned potential PET-MAD and D3 (90 atoms): 205 s on 16 vCPUs (AMD EPYC).", "r²SCAN+rVV10 potentials and edges of a bulk crystal in our DFT code (16 atoms): 9 s on 16 vCPUs (AMD EPYC).", "HSE06 band edges of a bulk crystal in our DFT code (16 atoms): 15 s on 16 vCPUs (AMD EPYC).", "r²SCAN+rVV10 relaxation of a slab in our DFT code, 3 runs (42 to 90 atoms): 55 to 1,956 s each on 16 vCPUs (Intel Xeon).", "r²SCAN+rVV10 single point of a slab in our DFT code, 3 runs (42 to 90 atoms): 38 to 522 s each on 16 vCPUs (AMD EPYC, Intel Xeon)."]}